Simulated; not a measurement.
{"series": "Adsorption of Cl2 on α-Al₂O₃(0001)", "what_changes": "how the surface is ended", "about": "These values are gathered from the members' own records, and the series may have further members that aren't given here. A pair of members is compared in the methods that have both. The methods disagree on it if two put it in opposite orders, each by more than any stated margin, and it's otherwise too close to tell if one is within that margin. Signs are counted likewise. A percentage is null where the mean size is within the margin. Agreement between methods doesn't show that they're right.", "quantities": [{"quantity": "adsorption energy, in eV", "methods_and_checks": ["Plane-wave PAW DFT, with one adsorbate in a periodic slab's cell. A learned potential proposed the poses, r²SCAN+rVV10 relaxed the best, and the other functionals took its lowest structure, which they relaxed again on metals and left as it was elsewhere, so another form may be lower in them. Each value is for the lowest structure found in which the adsorbate stays whole, counted from the clean slab and the free adsorbate, and is negative for binding. A member that reacted in every start, or in effect in its lowest structure, is missing. Reactions weren't searched for and no barrier was calculated, so a member with no remark on a lower product may be only metastable too. Members can also differ in their cell, as each one's coverage shows, and unlike surfaces in their slab's thickness and in how fully they're ended."], "members": [{"member": "bare α-Al₂O₃(0001)", "note": "0.7 per nm²; Cl bonded to the surface's Al at 2.36 Å; the search also met a lower product of a reaction, at -0.97 eV in r²SCAN+rVV10; its class is unchecked against measurements", "r²SCAN+rVV10": -0.67, "rev-vdW-DF2": -0.64, "RPBE-D3": -0.59, "HSE06-D3": -0.56, "ωB97M-V": -0.37}, {"member": "fluorinated α-Al₂O₃(0001), with 15.3 bridging F per nm²", "note": "0.7 per nm²; no bond to the surface; its class is unchecked against measurements", "r²SCAN+rVV10": -0.18, "rev-vdW-DF2": -0.16, "RPBE-D3": -0.18, "HSE06-D3": -0.23, "ωB97M-V": -0.19}, {"member": "hydroxylated α-Al₂O₃(0001), with 15.3 bridging OH per nm²", "note": "0.7 per nm²; Cl partly bonded to the surface's O at 2.29 Å, hydrogen-bonded; its class is unchecked against measurements", "r²SCAN+rVV10": -0.63, "rev-vdW-DF2": -0.63, "RPBE-D3": -0.6, "HSE06-D3": -0.53, "ωB97M-V": -0.37}], "agreement": {"margin": 0.05, "all methods": {"on_each_member's_sign": {"agree": 3, "disagree": 0}, "on_each_pair's_order": {"agree": 2, "disagree": 0, "too_close_to_tell": 1}}, "rev-vdW-DF2 against r²SCAN+rVV10": {"on_each_member's_sign": {"agree": 3, "disagree": 0}, "on_each_pair's_order": {"agree": 2, "disagree": 0, "too_close_to_tell": 1}, "mean_difference": 0.0167, "mean_absolute_difference_as_percent_of_the_mean_size": 3.4, "mean_absolute_difference_in_changes_between_members_as_percent_of_their_mean_size": 6.1}, "RPBE-D3 against r²SCAN+rVV10": {"on_each_member's_sign": {"agree": 3, "disagree": 0}, "on_each_pair's_order": {"agree": 2, "disagree": 0, "too_close_to_tell": 1}, "mean_difference": 0.0367, "mean_absolute_difference_as_percent_of_the_mean_size": 7.4, "mean_absolute_difference_in_changes_between_members_as_percent_of_their_mean_size": 16.3}, "HSE06-D3 against r²SCAN+rVV10": {"on_each_member's_sign": {"agree": 3, "disagree": 0}, "on_each_pair's_order": {"agree": 2, "disagree": 0, "too_close_to_tell": 1}, "mean_difference": 0.0533, "mean_absolute_difference_as_percent_of_the_mean_size": 17.6, "mean_absolute_difference_in_changes_between_members_as_percent_of_their_mean_size": 32.7}, "ωB97M-V against r²SCAN+rVV10": {"on_each_member's_sign": {"agree": 3, "disagree": 0}, "on_each_pair's_order": {"agree": 2, "disagree": 0, "too_close_to_tell": 1}, "mean_difference": 0.183, "mean_absolute_difference_as_percent_of_the_mean_size": 38.5, "mean_absolute_difference_in_changes_between_members_as_percent_of_their_mean_size": 63.3}}}]}